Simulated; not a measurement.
{"series": "Cu clusters on Ru(0001), with a full layer of H in fcc hollows", "what_changes": "the number of atoms", "about": "These values are gathered from the members' own records, and the series may have further members that aren't given here. A pair of members is compared in the methods that have both. The methods disagree on it if two put it in opposite orders, each by more than any stated margin, and it's otherwise too close to tell if one is within that margin. Signs are counted likewise. A percentage is null where the mean size is within the margin. Agreement between methods doesn't show that they're right.", "quantities": [{"quantity": "heaped less flat, for the whole cluster (positive if flat is lower), in eV", "methods_and_checks": ["Slab DFT in our DFT code, on the lowest flat and heaped clusters that a search with learned potentials and DFT found. Each semilocal method relaxed those, and any hybrid's or VASP's values are single points. A positive binding is a gain. One that breaks or much stretches a bond of the slab counts as reacted, and is used only where no other was found, or where most clusters react. A cluster is heaped if an atom sits on top of others, or stands over 1.2 Å above one and clearly further from the slab, so an upright one counts. Any other is called flat, and can be tilted, puckered or even three-dimensional. Either may be a saddle. This method missed our own marks against measurements. In r²SCAN+rVV10, dimers' binding on metals had a median error of 47% (0.09 eV; always guessing the measured median gives 34%), too strong in 6 of 14, with the right sign in 10 of 11 changes over 0.1 eV. Lone atoms' binding, nearly all on metals, had a median error of 26% (0.53 eV; always guessing the measured median gives 15%), too strong in 21 of 26, with the right sign in 48 of 62 changes over 0.1 eV. Whether the flat cluster of six is the lower gave the observed wetting in 50 of 59 pairs, and wrongly said 'wets' in 9 and 'does not wet' in 0, while guessing that metals alone are wetted gets 50. No nitride, silica or passivated face was among these. The search can miss a form's lowest cluster, and the slab, its mesh or a sheet's cell can be too small. A search of twice the effort from another seed, on 25 random pairs whose surface mostly stays intact, ended over 0.1 eV lower for 8 of 129 structures and as much higher for 1 (by at most 1.2 eV, or 11% of that one's binding against free atoms). It found 6 forms that the first hadn't, and missed 3. With a denser mesh (and a metal one layer thicker) or a wider sheet, the binding per atom of 12 clusters of four against free atoms moved by at most 0.09 eV (2%). Heaped less flat moved by at most 0.11 eV (10% of its mean size), but for one case whose new search missed the lowest heap, by 2.0 eV."], "members": [{"member": "2 atoms", "note": "A reacted structure lies 0.7 eV lower in r²SCAN+rVV10. Its own record lists doubts.", "r²SCAN+rVV10": 1.56, "RPBE": 0.82, "PBEsol": 1.54}, {"member": "3 atoms", "note": "Its own record lists doubts.", "r²SCAN+rVV10": 0.93, "RPBE": 0.37, "PBEsol": 0.94}, {"member": "4 atoms", "note": "A reacted structure lies 0.4 eV lower in r²SCAN+rVV10. Its own record lists doubts.", "r²SCAN+rVV10": -0.04, "RPBE": -0.38, "PBEsol": -0.03}, {"member": "5 atoms", "note": "Its own record lists doubts.", "r²SCAN+rVV10": 0.12, "RPBE": -0.16, "PBEsol": 0.15}, {"member": "6 atoms", "note": "Its own record lists doubts.", "r²SCAN+rVV10": 0.05, "RPBE": -0.18, "PBEsol": 0.08}], "agreement": {"margin": 0.05, "all methods": {"on_each_member's_sign": {"agree": 2, "disagree": 2, "too_close_to_tell": 1}, "on_each_pair's_order": {"agree": 9, "disagree": 0, "too_close_to_tell": 1}}, "RPBE against r²SCAN+rVV10": {"on_each_member's_sign": {"agree": 2, "disagree": 1, "too_close_to_tell": 2}, "on_each_pair's_order": {"agree": 9, "disagree": 0, "too_close_to_tell": 1}, "mean_difference": -0.43, "mean_absolute_difference_as_percent_of_the_mean_size": 79.6, "mean_absolute_difference_in_changes_between_members_as_percent_of_their_mean_size": 31.9}, "PBEsol against r²SCAN+rVV10": {"on_each_member's_sign": {"agree": 3, "disagree": 0, "too_close_to_tell": 2}, "on_each_pair's_order": {"agree": 10, "disagree": 0}, "mean_difference": 0.012, "mean_absolute_difference_as_percent_of_the_mean_size": 3.7, "mean_absolute_difference_in_changes_between_members_as_percent_of_their_mean_size": 2.9}}}, {"quantity": "binding of the last atom, against a lone adatom, in eV", "methods_and_checks": ["Slab DFT in our DFT code, on the lowest flat and heaped clusters that a search with learned potentials and DFT found. Each semilocal method relaxed those, and any hybrid's or VASP's values are single points. A positive binding is a gain. One that breaks or much stretches a bond of the slab counts as reacted, and is used only where no other was found, or where most clusters react. A cluster is heaped if an atom sits on top of others, or stands over 1.2 Å above one and clearly further from the slab, so an upright one counts. Any other is called flat, and can be tilted, puckered or even three-dimensional. Either may be a saddle. This method missed our own marks against measurements. In r²SCAN+rVV10, dimers' binding on metals had a median error of 47% (0.09 eV; always guessing the measured median gives 34%), too strong in 6 of 14, with the right sign in 10 of 11 changes over 0.1 eV. Lone atoms' binding, nearly all on metals, had a median error of 26% (0.53 eV; always guessing the measured median gives 15%), too strong in 21 of 26, with the right sign in 48 of 62 changes over 0.1 eV. Whether the flat cluster of six is the lower gave the observed wetting in 50 of 59 pairs, and wrongly said 'wets' in 9 and 'does not wet' in 0, while guessing that metals alone are wetted gets 50. No nitride, silica or passivated face was among these. The search can miss a form's lowest cluster, and the slab, its mesh or a sheet's cell can be too small. A search of twice the effort from another seed, on 25 random pairs whose surface mostly stays intact, ended over 0.1 eV lower for 8 of 129 structures and as much higher for 1 (by at most 1.2 eV, or 11% of that one's binding against free atoms). It found 6 forms that the first hadn't, and missed 3. With a denser mesh (and a metal one layer thicker) or a wider sheet, the binding per atom of 12 clusters of four against free atoms moved by at most 0.09 eV (2%). Heaped less flat moved by at most 0.11 eV (10% of its mean size), but for one case whose new search missed the lowest heap, by 2.0 eV."], "members": [{"member": "2 atoms", "note": "A reacted structure lies 0.7 eV lower in r²SCAN+rVV10. Its own record lists doubts.", "r²SCAN+rVV10": 0.36, "RPBE": 0.29, "PBEsol": 0.38}, {"member": "3 atoms", "note": "Its own record lists doubts.", "r²SCAN+rVV10": 0.95, "RPBE": 0.83, "PBEsol": 0.94}, {"member": "4 atoms", "note": "A reacted structure lies 0.4 eV lower in r²SCAN+rVV10. Its own record lists doubts.", "r²SCAN+rVV10": 0.37, "RPBE": 0.65, "PBEsol": 0.35}, {"member": "5 atoms", "note": "Its own record lists doubts.", "r²SCAN+rVV10": 0.67, "RPBE": 0.4, "PBEsol": 0.68}, {"member": "6 atoms", "note": "Its own record lists doubts.", "r²SCAN+rVV10": 0.66, "RPBE": 0.57, "PBEsol": 0.66}], "agreement": {"margin": 0.05, "all methods": {"on_each_member's_sign": {"agree": 5, "disagree": 0}, "on_each_pair's_order": {"agree": 6, "disagree": 2, "too_close_to_tell": 2}}, "RPBE against r²SCAN+rVV10": {"on_each_member's_sign": {"agree": 5, "disagree": 0}, "on_each_pair's_order": {"agree": 6, "disagree": 2, "too_close_to_tell": 2}, "mean_difference": -0.054, "mean_absolute_difference_as_percent_of_the_mean_size": 27.6, "mean_absolute_difference_in_changes_between_members_as_percent_of_their_mean_size": 77.7}, "PBEsol against r²SCAN+rVV10": {"on_each_member's_sign": {"agree": 5, "disagree": 0}, "on_each_pair's_order": {"agree": 8, "disagree": 0, "too_close_to_tell": 2}, "mean_difference": 0.0, "mean_absolute_difference_as_percent_of_the_mean_size": 2.0, "mean_absolute_difference_in_changes_between_members_as_percent_of_their_mean_size": 6.8}}}, {"quantity": "energy per atom over the bulk metal, in eV", "methods_and_checks": ["Slab DFT in our DFT code, on the lowest flat and heaped clusters that a search with learned potentials and DFT found. Each semilocal method relaxed those, and any hybrid's or VASP's values are single points. A positive binding is a gain. One that breaks or much stretches a bond of the slab counts as reacted, and is used only where no other was found, or where most clusters react. A cluster is heaped if an atom sits on top of others, or stands over 1.2 Å above one and clearly further from the slab, so an upright one counts. Any other is called flat, and can be tilted, puckered or even three-dimensional. Either may be a saddle. This method missed our own marks against measurements. In r²SCAN+rVV10, dimers' binding on metals had a median error of 47% (0.09 eV; always guessing the measured median gives 34%), too strong in 6 of 14, with the right sign in 10 of 11 changes over 0.1 eV. Lone atoms' binding, nearly all on metals, had a median error of 26% (0.53 eV; always guessing the measured median gives 15%), too strong in 21 of 26, with the right sign in 48 of 62 changes over 0.1 eV. Whether the flat cluster of six is the lower gave the observed wetting in 50 of 59 pairs, and wrongly said 'wets' in 9 and 'does not wet' in 0, while guessing that metals alone are wetted gets 50. No nitride, silica or passivated face was among these. The search can miss a form's lowest cluster, and the slab, its mesh or a sheet's cell can be too small. A search of twice the effort from another seed, on 25 random pairs whose surface mostly stays intact, ended over 0.1 eV lower for 8 of 129 structures and as much higher for 1 (by at most 1.2 eV, or 11% of that one's binding against free atoms). It found 6 forms that the first hadn't, and missed 3. With a denser mesh (and a metal one layer thicker) or a wider sheet, the binding per atom of 12 clusters of four against free atoms moved by at most 0.09 eV (2%). Heaped less flat moved by at most 0.11 eV (10% of its mean size), but for one case whose new search missed the lowest heap, by 2.0 eV."], "members": [{"member": "2 atoms", "note": "A reacted structure lies 0.7 eV lower in r²SCAN+rVV10. Its own record lists doubts.", "r²SCAN+rVV10": 1.14, "RPBE": 1.01, "PBEsol": 1.07}, {"member": "3 atoms", "note": "Its own record lists doubts.", "r²SCAN+rVV10": 0.89, "RPBE": 0.78, "PBEsol": 0.82}, {"member": "4 atoms", "note": "A reacted structure lies 0.4 eV lower in r²SCAN+rVV10. Its own record lists doubts.", "r²SCAN+rVV10": 0.9, "RPBE": 0.71, "PBEsol": 0.84}, {"member": "5 atoms", "note": "Its own record lists doubts.", "r²SCAN+rVV10": 0.85, "RPBE": 0.72, "PBEsol": 0.79}, {"member": "6 atoms", "note": "Its own record lists doubts.", "r²SCAN+rVV10": 0.82, "RPBE": 0.7, "PBEsol": 0.76}], "agreement": {"margin": 0.04, "all methods": {"on_each_member's_sign": {"agree": 5, "disagree": 0}, "on_each_pair's_order": {"agree": 5, "disagree": 0, "too_close_to_tell": 5}}, "RPBE against r²SCAN+rVV10": {"on_each_member's_sign": {"agree": 5, "disagree": 0}, "on_each_pair's_order": {"agree": 5, "disagree": 0, "too_close_to_tell": 5}, "mean_difference": -0.136, "mean_absolute_difference_as_percent_of_the_mean_size": 14.8, "mean_absolute_difference_in_changes_between_members_as_percent_of_their_mean_size": 24.6}, "PBEsol against r²SCAN+rVV10": {"on_each_member's_sign": {"agree": 5, "disagree": 0}, "on_each_pair's_order": {"agree": 7, "disagree": 0, "too_close_to_tell": 3}, "mean_difference": -0.064, "mean_absolute_difference_as_percent_of_the_mean_size": 7.0, "mean_absolute_difference_in_changes_between_members_as_percent_of_their_mean_size": 4.3}}}]}